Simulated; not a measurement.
{"subject": "Diffusion of N along the coincidence interface of Mo(110) with N-terminated wurtzite AlN(000-1)", "series": ["Solutes and the host's own atoms diffusing along the coincidence interface of Mo(110) with N-terminated wurtzite AlN(000-1), in which the moving element changes", "Diffusion of N along interfaces of Mo (bcc), in which the liner or cap changes"], "method": "Plane-wave PAW r²SCAN, at a cutoff of 510 eV, with no spin–orbit coupling, zero-point energy, tunnelling or entropy. The periodic cell has 152 sites and one defect, 8.2 Å from its images. Its size is fixed, as are the atoms at its second interface, 13.3 Å away through the Mo and 10.5 Å on the other side. The perfect crystal's cell has 128 sites, and meshes that are about as dense. A learned potential proposed the defect's forms and the hops between them, some of several atoms at once, from 4.5 Å into the Mo, where heights are negative, to 1.0 Å beyond the interface. The guest wasn't tried on the sites of the AlN or inside that, where it may lie lower. An optimiser of ours then relaxed on r²SCAN's forces the forms that might be lowest, and the forms and saddles of the lowest routes, aiming at 0.03 eV/Å, on 5 k-points and with a Gaussian smearing of 0.25 eV. Those runs had no spin. Hops in which atoms pass from site to site in a ring round the cell were left out. Each relaxed hop was traced from end to end, in steps that move no atom by more than about 1 Å, so a short one may have no points but its ends and its top. No frequencies were calculated. Each energy is a single point on 30 k-points, with a search for lower electronic states, extrapolated from a smearing of 0.15 eV. There the program solves a few k-points and interpolates to the rest, and the search's trials take a coarser mesh. The other methods are such single points on r²SCAN's deciding structures, on 30 k-points, scaled to their own volume of Mo: PBEsol (480 eV, lengths × 0.9932) and RPBE (480 eV, lengths × 1.008). Lengths, charges and moments are r²SCAN's. A route is a chain of hops that carries N on without end, at least partly along the named direction, and its migration barrier is its highest point over that defect's lowest form. Each activation energy counts from the lowest state in its own cell, so where the interface binds the mover it can have a higher one than the crystal and still carry more. An activation energy adds the cost of forming that defect from the lowest state of N in the same cell, with the host's atoms taken from or given to the perfect crystal. N was made to travel only as an interstitial.", "known_errors": "In random cases without a gap, a second search, twice as hard and on another potential, changed the easiest direction's value by 0.03 eV on average (2% of the mean value), and by over 0.1 eV in 4 of 32, and the other direction's by 0.02 eV on average (1% of the mean value), and by over 0.1 eV in 3 of 32. In tests, mostly of metals' grain boundaries, a new search in a cell of about twice the area changed the easiest direction's value by 0.15 eV on average (8% of the mean value), and by over 0.1 eV in 7 of 12, and the other direction's by 0.13 eV on average (6% of the mean value), and by over 0.1 eV in 3 of 11. One ordered boundary or interface at 0 K isn't a real one, which is more disordered and has many routes.", "lab_check": "This sort missed its lab check, of activation energies along wires' interfaces. Differences between liners or caps were off by 0.39 eV, or 128% of their measured size. Real liners and caps are often amorphous, and ours are crystals.", "clean_interface": {"method": "r²SCAN", "surface_cells_of_wire_and_partner": [6, 5], "angle_between_their_shortest_lattice_vectors_deg": 19.5, "wire_strain_percent": 0, "partner_principal_strains_percent": [1.4, -0.6], "wire_thickness_A": 13.3, "partner_thickness_A": 10.4, "wire_atoms_in_a_full_layer": 12, "wire_atoms_added_at_the_interface": 0, "wires_outer_layers": [{"atoms": 12, "spacing_from_the_partners_first_layer_A": 2.01}], "pairs_across_the_interface": {"Mo-Al": {"shortest_A": 2.73, "within_3.3_A": {"pairs_per_nm2": 21.4, "mean_A": 2.97}}, "Mo-N": {"shortest_A": 2.14, "within_2.7_A": {"pairs_per_nm2": 21.4, "mean_A": 2.39}}}, "work_of_separation_J_m2": 4.03, "work_of_parting_one_layer_within_the_wire_J_m2": 5.54, "found_by": "learned potentials' searches over translations and the number of the wire's atoms, with the lowest forms relaxed in r²SCAN. The orientation and termination were chosen, and the interface was kept sharp."}, "in_the_perfect_crystal": [{"defect": "N on a site", "searched": {"PET-MAD": {"starts": 5, "forms": 1}, "r²SCAN": {"forms": 1}}, "forms": [{"form": "A", "N": {"neighbours_A": {"Mo": [2.03, 2.12, 2.12, 2.12, 2.12]}, "next_atom_beyond_those_A": 3.45, "Voronoi_volume_A3": 12.8, "from_the_nearest_Mo_site_A": 1.37, "Bader_charge_e": -1.41}, "over_the_lowest_form_eV": {"r²SCAN": 0.0}}], "lowest_form_over_the_lowest_state_of_N_here_eV": {"r²SCAN": 1.05, "PBEsol": 0.96, "RPBE": 0.87}}, {"defect": "N as an interstitial", "searched": {"PET-MAD": {"starts": 18, "forms": 1, "paths": 10}, "r²SCAN": {"forms": 1, "paths": 1}}, "forms": [{"form": "A", "N": {"neighbours_A": {"Mo": [1.93, 1.93, 2.19, 2.19, 2.19, 2.19]}, "next_atom_beyond_those_A": 3.54, "Voronoi_volume_A3": 9.2, "Bader_charge_e": -1.54}, "over_the_lowest_form_eV": {"r²SCAN": 0.0}}], "lowest_form_over_the_lowest_state_of_N_here_eV": {"r²SCAN": 0.0, "PBEsol": 0.0, "RPBE": 0.0}, "main_hops": [{"hop": 1, "between_forms": ["A", "A"], "atoms_that_move_A": [["N", 1.57]], "N_at_the_top": {"neighbours_A": {"Mo": [1.95, 1.95, 1.95, 1.95]}, "next_atom_beyond_those_A": 2.87, "Voronoi_volume_A3": 10.0, "Bader_charge_e": -1.44}, "top_over_its_two_ends_eV": {"r²SCAN": [0.79, 0.79]}, "top_over_the_lowest_form_eV": {"r²SCAN": 0.79}}], "lowest_route_in_any_direction": {"hops_in_a_repeat": 2, "repeat_A": 3.15, "highest_hop": 1, "migration_barrier_eV": {"r²SCAN": 0.79, "PBEsol": 0.79, "RPBE": 0.68}}}], "at_the_interface": [{"defect": "N on a site", "searched": {"PET-MAD": {"starts": 28, "forms": 14}, "r²SCAN": {"forms": 3}}, "forms": [{"form": "A", "N": {"height_A": -1.83, "neighbours_A": {"Mo": [2.02, 2.07, 2.13, 2.13, 2.18]}, "next_atom_beyond_those_A": 3.19, "Voronoi_volume_A3": 12.5, "from_the_nearest_Mo_site_A": 1.34, "Bader_charge_e": -1.41}, "over_the_lowest_form_eV": {"r²SCAN": 0.0}}]}, {"defect": "N as an interstitial", "searched": {"PET-MAD": {"starts": 198, "forms": 55, "paths": 835}, "r²SCAN": {"forms": 17, "paths": 17, "further_tops_looked_at": 48}}, "forms": [{"form": "A", "N": {"height_A": -1.12, "neighbours_A": {"Mo": [1.99, 2.0, 2.06, 2.1, 2.1]}, "next_atom_beyond_those_A": 2.64, "Voronoi_volume_A3": 9.8, "Bader_charge_e": -1.44}, "over_the_lowest_form_eV": {"r²SCAN": 0.0}}, {"form": "B", "N": {"height_A": -1.86, "neighbours_A": {"Mo": [2.0, 2.07, 2.09, 2.15, 2.17, 2.22]}, "next_atom_beyond_those_A": 3.31, "Voronoi_volume_A3": 9.7, "Bader_charge_e": -1.53}, "atoms_between_sites": ["Mo", "N"], "host_atoms_well_off_their_sites": 1, "over_the_lowest_form_eV": {"r²SCAN": 0.5}}, {"form": "C", "N": {"height_A": -1.8, "neighbours_A": {"Mo": [2.04, 2.1, 2.11, 2.13, 2.15, 2.2]}, "next_atom_beyond_those_A": 3.01, "Voronoi_volume_A3": 9.7, "Bader_charge_e": -1.53}, "atoms_between_sites": ["Mo", "Mo", "N"], "host_atoms_well_off_their_sites": 2, "over_the_lowest_form_eV": {"r²SCAN": 0.74}}, {"form": "D", "N": {"height_A": -1.95, "neighbours_A": {"Mo": [1.95, 2.02, 2.11, 2.11, 2.17, 2.21]}, "next_atom_beyond_those_A": 3.3, "Voronoi_volume_A3": 9.3, "Bader_charge_e": -1.54}, "over_the_lowest_form_eV": {"r²SCAN": 0.85}}, {"form": "E", "N": {"height_A": -1.91, "neighbours_A": {"Mo": [1.99, 2.0, 2.1, 2.1, 2.17, 2.31]}, "next_atom_beyond_those_A": 2.95, "Voronoi_volume_A3": 9.3, "Bader_charge_e": -1.53}, "over_the_lowest_form_eV": {"r²SCAN": 0.95}}, {"form": "F", "N": {"height_A": -1.08, "neighbours_A": {"Mo": [1.91, 1.92, 2.06, 2.26, 2.27]}, "next_atom_beyond_those_A": 2.53, "Voronoi_volume_A3": 9.8, "Bader_charge_e": -1.43}, "over_the_lowest_form_eV": {"r²SCAN": 0.96}}, {"form": "G", "N": {"height_A": -1.87, "neighbours_A": {"Mo": [2.01, 2.07, 2.12, 2.13, 2.14, 2.23]}, "next_atom_beyond_those_A": 2.99, "Voronoi_volume_A3": 9.6, "Bader_charge_e": -1.53}, "atoms_between_sites": ["Mo", "N"], "host_atoms_well_off_their_sites": 1, "over_the_lowest_form_eV": {"r²SCAN": 0.97}}, {"form": "H", "N": {"height_A": -1.97, "neighbours_A": {"Mo": [1.93, 1.99, 2.12, 2.16, 2.2, 2.21]}, "next_atom_beyond_those_A": 3.41, "Voronoi_volume_A3": 9.3, "Bader_charge_e": -1.53}, "over_the_lowest_form_eV": {"r²SCAN": 0.98}}, {"form": "I", "N": {"height_A": -1.16, "neighbours_A": {"Mo": [1.99, 2.0, 2.05, 2.09, 2.11]}, "next_atom_beyond_those_A": 2.82, "Voronoi_volume_A3": 9.9, "Bader_charge_e": -1.43}, "atoms_between_sites": ["Mo", "N"], "host_atoms_well_off_their_sites": 1, "over_the_lowest_form_eV": {"r²SCAN": 1.0}}, {"form": "J", "N": {"height_A": -1.91, "neighbours_A": {"Mo": [1.95, 2.02, 2.13, 2.14, 2.18, 2.2]}, "next_atom_beyond_those_A": 3.2, "Voronoi_volume_A3": 9.4, "Bader_charge_e": -1.53}, "over_the_lowest_form_eV": {"r²SCAN": 1.0}}], "lowest_form_over_the_lowest_state_of_N_here_eV": {"r²SCAN": 0.0, "PBEsol": 0.0, "RPBE": 0.0}, "main_hops": [{"hop": 1, "between_forms": ["I", "D"], "atoms_that_move_A": [["N", 1.51], ["Mo", 0.92], ["Mo", 0.85]], "N_at_the_top": {"height_A": -1.21, "neighbours_A": {"Mo": [1.89, 1.92, 1.98, 2.14]}, "next_atom_beyond_those_A": 2.69, "Voronoi_volume_A3": 10.6, "Bader_charge_e": -1.38}, "top_over_its_two_ends_eV": {"r²SCAN": [0.63, 0.78]}, "top_over_the_lowest_form_eV": {"r²SCAN": 1.63}}, {"hop": 2, "between_forms": ["H", "J"], "atoms_that_move_A": [["N", 1.6]], "N_at_the_top": {"height_A": -1.78, "neighbours_A": {"Mo": [1.96, 1.97, 2.03, 2.08]}, "next_atom_beyond_those_A": 2.63, "Voronoi_volume_A3": 10.4, "Bader_charge_e": -1.43}, "top_over_its_two_ends_eV": {"r²SCAN": [0.76, 0.74]}, "top_over_the_lowest_form_eV": {"r²SCAN": 1.74}}, {"hop": 3, "between_forms": ["C", "B"], "atoms_that_move_A": [["N", 1.76], ["Mo", 1.43], ["Mo", 1.34], ["Mo", 1.17]], "N_at_the_top": {"height_A": -1.77, "neighbours_A": {"Mo": [1.94, 1.94, 2.09, 2.09]}, "next_atom_beyond_those_A": 2.36, "Voronoi_volume_A3": 9.9, "Bader_charge_e": -1.45}, "top_over_its_two_ends_eV": {"r²SCAN": [1.08, 1.31]}, "top_over_the_lowest_form_eV": {"r²SCAN": 1.82}}, {"hop": 4, "between_forms": ["F", "E"], "atoms_that_move_A": [["N", 1.98]], "N_at_the_top": {"height_A": -1.75, "neighbours_A": {"Mo": [1.95, 1.97, 2.01, 2.19, 2.4, 2.54]}, "next_atom_beyond_those_A": 2.93, "Voronoi_volume_A3": 10.0, "Bader_charge_e": -1.44}, "top_over_its_two_ends_eV": {"r²SCAN": [0.91, 0.91]}, "top_over_the_lowest_form_eV": {"r²SCAN": 1.87}}, {"hop": 5, "between_forms": ["G", "J"], "atoms_that_move_A": [["N", 1.45], ["Mo", 0.88]], "N_at_the_top": {"height_A": -1.8, "neighbours_A": {"Mo": [1.93, 1.97, 2.04, 2.07]}, "next_atom_beyond_those_A": 2.62, "Voronoi_volume_A3": 10.2, "Bader_charge_e": -1.42}, "top_over_its_two_ends_eV": {"r²SCAN": [0.95, 0.91]}, "top_over_the_lowest_form_eV": {"r²SCAN": 1.92}}, {"hop": 6, "between_forms": ["J", "I"], "atoms_that_move_A": [["N", 1.51], ["Mo", 0.87], ["Mo", 0.84]], "N_at_the_top": {"height_A": -1.32, "neighbours_A": {"Mo": [1.9, 1.92, 1.97, 2.07]}, "next_atom_beyond_those_A": 2.82, "Voronoi_volume_A3": 10.5, "Bader_charge_e": -1.37}, "top_over_its_two_ends_eV": {"r²SCAN": [0.92, 0.92]}, "top_over_the_lowest_form_eV": {"r²SCAN": 1.92}}, {"hop": 7, "between_forms": ["A", "D"], "atoms_that_move_A": [["N", 1.96]], "N_at_the_top": {"height_A": -1.52, "neighbours_A": {"Mo": [1.89, 1.97, 1.98]}, "next_atom_beyond_those_A": 2.55, "Voronoi_volume_A3": 11.3, "Bader_charge_e": -1.33}, "top_over_its_two_ends_eV": {"r²SCAN": [1.94, 1.09]}, "top_over_the_lowest_form_eV": {"r²SCAN": 1.94}}], "lowest_route_along_[-111]": {"hops_in_a_repeat": 8, "repeat_A": {"[-111]": 5.46, "[1-12]": 0.0}, "highest_hop": 5, "migration_barrier_eV": {"r²SCAN": 1.92, "PBEsol": 1.87, "RPBE": 1.78}}, "lowest_route_along_[1-12]": {"hops_in_a_repeat": 9, "repeat_A": {"[-111]": 2.73, "[1-12]": 7.72}, "highest_hop": 7, "migration_barrier_eV": {"r²SCAN": 1.94, "PBEsol": 1.94, "RPBE": 1.84}}}], "result": {"in the perfect crystal": {"carried_in_r²SCAN_by": "N as an interstitial", "activation_energy_eV": {"r²SCAN": 0.79, "PBEsol": 0.79, "RPBE": 0.68}}, "along [-111]": {"carried_in_r²SCAN_by": "N as an interstitial", "activation_energy_eV": {"r²SCAN": 1.92, "PBEsol": 1.87, "RPBE": 1.78}}, "along [1-12]": {"carried_in_r²SCAN_by": "N as an interstitial", "activation_energy_eV": {"r²SCAN": 1.94, "PBEsol": 1.94, "RPBE": 1.84}}, "segregation_energy_eV_negative_if_bound": {"r²SCAN": -1.62, "PBEsol": -1.42, "RPBE": -1.48}, "easiest_top_over_the_lowest_state_in_the_perfect_crystal_eV": {"r²SCAN": 0.3, "PBEsol": 0.45, "RPBE": 0.3}, "easiest_direction_less_the_perfect_crystal_eV": {"r²SCAN": 1.13, "PBEsol": 1.08, "RPBE": 1.1}, "agreement": "The methods agree on the sign. In r²SCAN, PBEsol and RPBE the activation energy is higher along the interface. They span 0.05 eV, or 4% of the largest.", "with_the_segregation_energy_counted": {"about": "That difference plus the segregation energy is the change in the activation energy of the flux of N, while it's dilute and in equilibrium with the perfect crystal. A strongly bound one soon fills its sites, and then gains less.", "easiest_direction_less_the_perfect_crystal_eV": {"r²SCAN": -0.5, "PBEsol": -0.34, "RPBE": -0.39}, "agreement": "The methods agree on the sign. In r²SCAN, PBEsol and RPBE that flux has a lower activation energy along the interface. They span 0.16 eV, or 32% of the largest."}, "log10_rates": {"about": "The common logarithm of (kT/h) exp(−E/kT), per second, with that activation energy as E. The prefactor is assumed, and entropies and correlation are left out, so it may be off by a few powers of ten.", "at_100_C": {"easiest direction": {"r²SCAN": -13.0, "PBEsol": -12.4, "RPBE": -11.2, "spread": 1.8}, "perfect crystal": {"r²SCAN": 2.2, "PBEsol": 2.2, "RPBE": 3.7, "spread": 1.5}}, "at_400_C": {"easiest direction": {"r²SCAN": -1.2, "PBEsol": -0.9, "RPBE": -0.2, "spread": 1.0}, "perfect crystal": {"r²SCAN": 7.2, "PBEsol": 7.2, "RPBE": 8.1, "spread": 0.9}}}}, "structures": {"of": "N as an interstitial, at the interface, relaxed in r²SCAN", "cell_A": [[-2.7286, 7.7175, 0.0], [-10.9142, 0.0, 0.0], [-1.0442, -0.6612, 23.7837]], "interface_at_z_A": 11.89, "symbols": "Mo Mo Mo Mo Mo Mo N N N N N Al Al Al Al Al Mo Mo Mo Mo Mo Mo N N N N N Al Al Al Al Al Mo Mo Mo Mo Mo Mo Mo Mo Mo Mo Mo Mo Mo Mo Mo Mo Mo Mo Mo Mo Mo Mo Mo Mo Mo Mo Mo Mo Mo Mo N N N N N Al Al Al Al Al N N N N N Al Al Al Al Al N N N N N Al Al Al Al Al Mo Mo Mo Mo Mo Mo Mo Mo Mo Mo Mo Mo Mo Mo Mo Mo Mo Mo Mo Mo Mo Mo Mo Mo Mo Mo Mo Mo Mo Mo N N N N N Al Al Al Al Al N N N N N Al Al Al Al Al N N N N N Al Al Al Al Al N", "lowest_form_A": [[-7.07, 6.2, 23.65], [-5.21, 1.09, 23.52], [-6.07, 3.68, 23.65], [-4.33, 6.13, 23.61], [-2.48, 1.01, 23.63], [-3.35, 3.6, 23.63], [-8.13, 5.99, 20.38], [-5.42, 1.34, 20.42], [-5.43, 4.42, 20.34], [-2.67, -0.19, 20.37], [-2.71, 2.91, 20.39], [-6.33, -0.21, 21.06], [-6.36, 2.88, 21.02], [-6.3, 5.96, 21.0], [-3.6, 1.35, 21.03], [-3.64, 4.48, 21.0], [-1.61, 6.2, 23.65], [0.25, 1.09, 23.52], [-0.61, 3.68, 23.65], [1.13, 6.13, 23.61], [2.97, 1.01, 23.63], [2.11, 3.6, 23.63], [-2.67, 5.99, 20.38], [0.04, 1.34, 20.42], [0.03, 4.42, 20.34], [2.79, -0.19, 20.37], [2.75, 2.91, 20.39], [-0.88, -0.21, 21.06], [-0.9, 2.88, 21.02], [-0.84, 5.96, 21.0], [1.86, 1.35, 21.03], [1.82, 4.48, 21.0], [-6.89, 5.55, 2.02], [-5.07, 0.43, 2.01], [-5.96, 2.98, 2.0], [-4.15, 5.57, 2.03], [-2.35, 0.42, 1.99], [-3.25, 2.98, 2.01], [-2.33, 4.26, 4.23], [-3.24, 6.85, 4.24], [-1.43, 1.7, 4.24], [-5.06, 4.27, 4.24], [-5.97, 6.85, 4.24], [-4.15, 1.69, 4.23], [-3.24, 2.98, 6.47], [-4.15, 5.54, 6.45], [-2.33, 0.41, 6.45], [-5.98, 2.98, 6.45], [-6.87, 5.55, 6.43], [-5.06, 0.41, 6.46], [-4.17, 1.7, 8.67], [-5.03, 4.28, 8.68], [-5.93, 6.87, 8.67], [-1.45, 1.68, 8.7], [-2.32, 4.25, 8.67], [-3.2, 6.83, 8.68], [-5.12, 0.41, 10.91], [-6.08, 2.94, 10.84], [-6.56, 5.8, 10.92], [-2.26, 0.5, 10.87], [-3.42, 2.92, 10.91], [-4.04, 5.43, 10.87], [-0.92, -0.14, 12.85], [-6.35, 2.93, 13.02], [-6.4, 5.99, 13.05], [-3.59, 1.37, 12.78], [-3.64, 4.43, 12.88], [-8.21, 6.01, 13.51], [-5.44, 1.41, 13.5], [-5.44, 4.45, 13.53], [-2.73, -0.18, 13.52], [-2.68, 2.92, 13.55], [-8.18, 6.02, 15.41], [-5.41, 1.36, 15.39], [-5.42, 4.46, 15.43], [-2.7, -0.15, 15.4], [-2.71, 2.91, 15.42], [-0.89, -0.17, 16.0], [-6.34, 2.91, 16.0], [-6.36, 6.01, 15.98], [-3.62, 1.37, 16.02], [-3.63, 4.46, 16.02], [-6.35, -0.17, 17.89], [-6.36, 2.89, 17.89], [-6.35, 6.0, 17.88], [-3.63, 1.36, 17.91], [-3.62, 4.45, 17.9], [-8.15, 6.0, 18.48], [-5.43, 1.35, 18.51], [-5.44, 4.44, 18.46], [-2.69, -0.18, 18.49], [-2.71, 2.91, 18.5], [-1.43, 5.56, 2.02], [0.39, 0.43, 2.01], [-0.5, 2.98, 2.0], [1.31, 5.57, 2.03], [3.11, 0.42, 1.99], [2.21, 2.98, 2.01], [3.12, 4.26, 4.24], [2.21, 6.84, 4.23], [4.03, 1.7, 4.24], [0.4, 4.26, 4.24], [-0.51, 6.84, 4.24], [1.31, 1.69, 4.23], [2.22, 2.96, 6.46], [1.32, 5.54, 6.48], [3.13, 0.39, 6.46], [-0.51, 2.97, 6.44], [-1.42, 5.54, 6.46], [0.4, 0.39, 6.46], [1.28, 1.68, 8.68], [0.39, 4.25, 8.66], [-0.48, 6.81, 8.71], [4.01, 1.64, 8.7], [3.17, 4.25, 8.71], [2.26, 6.83, 8.68], [0.25, 0.27, 10.89], [-0.65, 3.02, 10.92], [-1.24, 5.58, 10.92], [3.22, 0.36, 10.87], [1.92, 2.66, 10.93], [1.4, 5.37, 10.78], [4.55, -0.13, 12.84], [-0.89, 2.92, 13.03], [-0.96, 5.98, 13.02], [1.86, 1.36, 12.78], [1.77, 4.47, 12.99], [-2.75, 6.0, 13.5], [0.03, 1.38, 13.5], [0.0, 4.46, 13.56], [2.74, -0.2, 13.52], [2.78, 2.95, 13.54], [-2.73, 6.0, 15.4], [0.05, 1.36, 15.39], [0.02, 4.46, 15.46], [2.76, -0.16, 15.4], [2.75, 2.91, 15.42], [4.57, -0.17, 16.01], [-0.89, 2.9, 16.0], [-0.91, 6.0, 15.99], [1.84, 1.37, 16.02], [1.83, 4.46, 16.0], [-0.89, -0.18, 17.89], [-0.9, 2.88, 17.9], [-0.9, 6.0, 17.88], [1.83, 1.36, 17.9], [1.84, 4.46, 17.89], [-2.7, 6.0, 18.49], [0.03, 1.35, 18.51], [0.02, 4.44, 18.46], [2.76, -0.18, 18.49], [2.75, 2.91, 18.5], [3.16, 4.21, 10.77]], "top_of_the_easiest_route_A": [[-7.07, 6.2, 23.65], [-5.21, 1.09, 23.52], [-6.07, 3.68, 23.65], [-4.33, 6.13, 23.61], [-2.48, 1.01, 23.63], [-3.35, 3.6, 23.63], [-8.13, 5.99, 20.38], [-5.42, 1.34, 20.42], [-5.43, 4.42, 20.34], [-2.67, -0.19, 20.37], [-2.71, 2.91, 20.39], [-6.33, -0.21, 21.06], [-6.36, 2.88, 21.02], [-6.3, 5.96, 21.0], [-3.6, 1.35, 21.03], [-3.64, 4.48, 21.0], [-1.61, 6.2, 23.65], [0.25, 1.09, 23.52], [-0.61, 3.68, 23.65], [1.13, 6.13, 23.61], [2.97, 1.01, 23.63], [2.11, 3.6, 23.63], [-2.67, 5.99, 20.38], [0.04, 1.34, 20.42], [0.03, 4.42, 20.34], [2.79, -0.19, 20.37], [2.75, 2.91, 20.39], [-0.88, -0.21, 21.06], [-0.9, 2.88, 21.02], [-0.84, 5.96, 21.0], [1.86, 1.35, 21.03], [1.82, 4.48, 21.0], [-6.89, 5.58, 2.02], [-5.07, 0.45, 2.01], [-5.96, 3.0, 2.0], [-4.15, 5.6, 2.03], [-2.35, 0.45, 1.99], [-3.25, 3.0, 2.0], [-2.34, 4.31, 4.23], [-3.25, 6.89, 4.22], [-1.43, 1.74, 4.23], [-5.05, 4.3, 4.23], [-5.98, 6.88, 4.24], [-4.15, 1.73, 4.22], [-3.24, 3.03, 6.48], [-4.16, 5.6, 6.47], [-2.33, 0.46, 6.46], [-5.97, 3.04, 6.43], [-6.86, 5.6, 6.42], [-5.06, 0.47, 6.46], [-4.17, 1.75, 8.69], [-5.05, 4.32, 8.66], [-5.92, 6.91, 8.73], [-1.45, 1.76, 8.69], [-2.33, 4.32, 8.68], [-3.22, 6.89, 8.69], [-4.8, 0.24, 11.21], [-6.1, 3.02, 10.88], [-6.68, 5.55, 10.86], [-2.26, 0.51, 10.85], [-3.33, 3.06, 10.84], [-4.04, 5.53, 10.91], [-0.91, -0.2, 12.82], [-6.31, 2.86, 13.03], [-6.38, 5.94, 13.01], [-3.59, 1.29, 12.82], [-3.62, 4.39, 12.88], [-8.17, 5.92, 13.52], [-5.43, 1.35, 13.58], [-5.42, 4.4, 13.51], [-2.69, -0.25, 13.53], [-2.65, 2.86, 13.52], [-8.15, 5.95, 15.42], [-5.39, 1.32, 15.44], [-5.4, 4.42, 15.42], [-2.68, -0.21, 15.41], [-2.69, 2.86, 15.4], [-0.87, -0.22, 16.02], [-6.33, 2.87, 16.01], [-6.34, 5.96, 15.99], [-3.6, 1.33, 16.03], [-3.61, 4.42, 16.0], [-6.33, -0.2, 17.9], [-6.35, 2.87, 17.9], [-6.34, 5.97, 17.88], [-3.61, 1.34, 17.91], [-3.61, 4.43, 17.89], [-8.14, 5.97, 18.49], [-5.42, 1.33, 18.51], [-5.42, 4.42, 18.47], [-2.68, -0.21, 18.49], [-2.7, 2.89, 18.5], [-1.44, 5.58, 2.02], [0.39, 0.45, 2.01], [-0.5, 3.01, 2.0], [1.31, 5.6, 2.02], [3.11, 0.44, 1.98], [2.21, 3.0, 2.0], [3.12, 4.31, 4.22], [2.21, 6.89, 4.22], [4.03, 1.74, 4.23], [0.39, 4.31, 4.23], [-0.52, 6.88, 4.23], [1.3, 1.73, 4.22], [2.2, 3.05, 6.44], [1.29, 5.6, 6.44], [3.12, 0.46, 6.44], [-0.53, 3.04, 6.43], [-1.43, 5.61, 6.45], [0.39, 0.47, 6.46], [1.25, 1.78, 8.65], [0.38, 4.38, 8.65], [-0.53, 6.93, 8.68], [3.94, 1.78, 8.63], [3.12, 4.32, 8.63], [2.31, 6.85, 8.6], [0.34, 0.45, 10.86], [-0.6, 3.06, 10.89], [-1.26, 5.67, 10.89], [2.84, 0.76, 11.01], [2.1, 3.26, 10.8], [1.38, 5.69, 10.81], [4.58, -0.2, 12.94], [-0.85, 2.87, 13.01], [-0.9, 5.91, 13.02], [1.87, 1.24, 12.96], [1.85, 4.38, 12.88], [-2.7, 5.95, 13.5], [0.05, 1.32, 13.53], [0.06, 4.4, 13.53], [2.77, -0.29, 13.58], [2.79, 2.84, 13.53], [-2.7, 5.96, 15.39], [0.05, 1.31, 15.42], [0.06, 4.41, 15.43], [2.78, -0.23, 15.45], [2.77, 2.86, 15.42], [4.59, -0.22, 16.03], [-0.87, 2.86, 16.0], [-0.88, 5.94, 16.0], [1.85, 1.32, 16.02], [1.85, 4.41, 16.02], [-0.88, -0.21, 17.9], [-0.89, 2.86, 17.89], [-0.89, 5.97, 17.89], [1.84, 1.34, 17.91], [1.85, 4.43, 17.9], [-2.69, 5.97, 18.49], [0.04, 1.33, 18.51], [0.03, 4.42, 18.47], [2.77, -0.21, 18.49], [2.76, 2.88, 18.5], [1.82, 8.17, 10.09]]}, "run_times": ["search for forms and paths on the learned potential PET-MAD, 20 runs (128 to 153 atoms): 2 to 1,241 s each on 8 vCPUs (AMD EPYC, Intel Xeon).", "search for forms and paths on the learned potential PET-MAD (153 atoms): 8,620 s on 16 vCPUs (AMD EPYC).", "force constants on the learned potential PET-MAD, from which DFT's optimiser starts, 12 runs (152 to 153 atoms): 30 to 165 s each on 8 vCPUs (AMD EPYC, Intel Xeon).", "r²SCAN relaxations of forms, paths and saddles in the DFT code, 20 runs (152 to 153 atoms): 15 to 236 s each on one H100.", "r²SCAN single point, with a search for lower electronic states, in the DFT code, 21 runs (128 to 153 atoms): 36 to 58 s each on one H100.", "PBEsol stresses of the perfect crystal, for its lattice, in the DFT code (1 atoms): 5 s on 16 vCPUs (AMD EPYC).", "PBEsol single point, with a search for lower electronic states, in the DFT code, 9 runs (128 to 153 atoms): 21 to 46 s each on one H100.", "RPBE stresses of the perfect crystal, for its lattice, in the DFT code (1 atoms): 4 s on 16 vCPUs (AMD EPYC).", "RPBE single point, with a search for lower electronic states, in the DFT code, 9 runs (128 to 153 atoms): 18 to 33 s each on one H100.", "r²SCAN single point, with a search for lower electronic states, in the DFT code (152 atoms): 37 s on one H200.", "PBEsol single point, with a search for lower electronic states, in the DFT code (152 atoms): 24 s on one H200.", "RPBE single point, with a search for lower electronic states, in the DFT code (152 atoms): 29 s on one H200.", "r²SCAN relaxations of forms, paths and saddles in the DFT code, 3 runs (128 to 129 atoms): 866 to 1,011 s each on 8 vCPUs (Intel Xeon).", "r²SCAN single point, with a search for lower electronic states, in the DFT code (128 atoms): 387 s on 16 vCPUs (AMD EPYC).", "PBEsol single point, with a search for lower electronic states, in the DFT code (128 atoms): 217 s on 16 vCPUs (AMD EPYC).", "RPBE single point, with a search for lower electronic states, in the DFT code (128 atoms): 160 s on 16 vCPUs (AMD EPYC)."]}